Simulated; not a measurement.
{"material": "I4₁/amd Sn(100) on P4₁2₁2 MgAs₄(101)", "family": "metals on semiconductors and insulators", "design": {"substrate": "MgAs4", "film": "Sn", "fit": 1}, "method": "One abrupt interface between two stoichiometric slabs in vacuum, at 0 K, with the film strained to the substrate. Indices are on the axes of each space group's standard setting. Each crystal was relaxed beforehand in r²SCAN+rVV10 in VASP. The learned potential PET-MAD ranked its faces and endings, and with D3 chose the arrangement, and but for magnetic metals and some other magnets set the film's thinning and inner displacements and each slab's far face, which DFT holds as they are. r²SCAN+rVV10 in our DFT code (PAW, 480 eV, dipole correction) relaxed up to 6 Å on each side of the interface, and the same atoms of each slab alone, for up to three pairs of endings. The values are those of the pair with the highest work of separation less the cost of its two cuts, which is the potential's less what the bare slabs gain in DFT. Band edges are those of the unstrained bulk crystals in HSE06, plus any spin–orbit shift from r²SCAN in VASP, lined up by the atoms' potentials in each slab's middle, and followed to the interface along any field there.", "check_against_measurements": {"summary": "The barriers were compared with published measurements on 249 pairs, whatever face was measured and with a pair's two barriers related by its measured gap, and were 0.45 eV off for electrons and 0.53 for holes (root mean square), with the largest misses on wide gaps. Their differences between two substrates under one metal beat predicting none, though for electrons only narrowly without the gaps of over 5 eV, but those between two metals on one substrate didn't: they were 0.44 eV off against 0.38, though 70% of those measured at 0.2 eV or more had the right sign. The works were compared with those of 62 pairs, mostly from liquid drops on ceramics or glass and then raised by 28% (the median by which the solid metals' calculated surface energies exceed their liquids' measured surface tensions), and were 0.76 J/m² too high on average, most of all on nitrides, SiC and diamond, and their differences were worse than predicting none (1.04 against 0.54 J/m²). The dipole is unchecked. Where two metals' barriers were calculated to differ by 0.65 eV or more, the measured difference was typically a third of that, so a ranking of metals is the calculation's, and may not hold in real contacts. The 25 electron barriers that were calculated at 0.6 eV or less, with 1.5 eV or more for holes, were 0.5 eV too low on average. About a fifth of the library was added after this comparison: most of its magnets, ordered alloys and semimetals, every crystal of over 24 atoms, and those with Pr, Nd or a noble gas. Eleven electron barriers with those metals, seven of them Cr's, were then 0.77 eV off, or 0.43 without Cr on BN, which was 2.2 eV too low. Three more were stopped unfinished.", "properties": {"electron barrier": {"bar": "missed, with an error in a change of substrate of 0.63 eV, against a bar of 0.40 and 1.31 for predicting no change", "least_change_taken_as_resolved": "0.65 eV"}, "hole barrier": {"bar": "missed, with an error in a change of substrate of 0.80 eV, against a bar of 0.40 and 1.71 for predicting no change", "least_change_taken_as_resolved": "0.8 eV"}}, "failed": {"a barrier's change between two metals on one substrate": "an error of 0.44 eV, against a bar of 0.40 and 0.38 for predicting no change", "work of separation": "an error in a change of 1.04 J/m², against a bar of 0.45 and 0.54 for predicting no change"}}, "known_limit": "Against measurements of liquid metals on crystals with a gap, this method's works of separation did worse than predicting no change. They are those of ideal, clean faces, and can be many times the measured ones, above all on diamond, SiC and nitrides.", "warnings": ["Nothing tests how far the two crystals would react in time, or whether this interface could be grown. Other faces, endings or oxygen contents can give very different values."], "caution": "Some of these results are doubtful; see the notes after them.", "substrate": {"formula": "MgAs4", "space_group": "P4_12_12", "lattice_lengths_A": [5.401, 5.401, 15.846], "face": "(101)", "cells_in_the_ending": 1, "outer_planes_before_relaxing": "Mg, As₂ at 1.0 Å, MgAs₂ at 1.4 Å, As₂ at 2.3 Å", "on_the_relaxed_bare_face": "each element's outermost atom lies at a depth of 0.0 Å for As and 0.3 Å for Mg", "hse06_gap_eV": 1.4, "r2scan_rvv10_gap_without_spin_orbit_coupling_eV": 1.08, "spin_orbit_coupling_included": true, "bare_ionisation_energy_eV": 5.04, "bare_electron_affinity_eV": 3.64}, "film": {"formula": "Sn", "space_group": "I4_1/amd", "lattice_lengths_A": [5.836, 5.836, 3.185], "face": "(100)", "cells_in_the_ending": 1, "outer_planes_before_relaxing": "Sn₂, Sn₂ at 2.9 Å", "note": "The lattice lengths are the unstrained crystal's, and the bare levels the strained film's.", "bare_work_function_eV": 4.12}, "fit": "10 cells of Sn(100) on 2 of MgAs₄(101), with [01-3] along [010], in 180.8 Å² and 280 atoms; the film is strained by +1.9% and −4.5% in the plane and +1.7% along its normal", "values": {"electron_barrier_eV": 0.67, "hole_barrier_eV": 0.73, "work_of_separation_J_per_m2": 0.73, "shortest_distance_across_A": 2.7, "interface_dipole_eV": -0.2}, "standard_errors": {}, "definitions": {"electron_barrier_eV": "The substrate's conduction edge less the Fermi level.", "hole_barrier_eV": "The Fermi level less the substrate's valence edge.", "work_of_separation_J_per_m2": "The energy to part the interface into two relaxed slabs, with the film still strained.", "shortest_distance_across_A": "The shortest distance between an atom of the substrate and one of the film.", "interface_dipole_eV": "How far joining raises the film's levels against the substrate's, from where a common vacuum level puts them."}, "search": ["the learned potential PET-MAD, with D3's dispersion, relaxed 48 placings of 3 pairs of endings, and has a work of separation of 0.74 J/m² for this one", "MgAs₄ ends, before relaxing and in one cell of its face, in Mg, As₂ at 1.0 Å, MgAs₂ at 1.4 Å, As₂ at 2.3 Å", "Sn ends, before relaxing and in one cell of its face, in Sn₂, Sn₂ at 2.9 Å"], "other_endings": ["in the same DFT with MgAs₄ ending in As, Mg at 0.9 Å, MgAs at 1.3 Å, As₂ at 1.7 Å (the cut goes through a plane of MgAs₂, and leaves it partly filled, with As), which ranks 0.04 J/m² behind: electron barrier 0.73 eV, hole barrier 0.68 eV, dipole −0.05 eV and work of separation 0.71 J/m², with a bare ionisation energy of 4.84 eV for MgAs₄ and Sn–As nearest across (its joined cell's furthest atom, of As, moved 0.96 Å; less sure, for a rearranged bare slab and a slab that may have changed form)", "in the same DFT with MgAs₄ ending in Mg, As at 0.4 Å, Mg at 1.3 Å, As at 1.6 Å (the cut goes through a plane of MgAs₂, and leaves it partly filled, with As), which ranks 0.20 J/m² behind: electron barrier 0.88 eV, hole barrier 0.53 eV, dipole −0.54 eV and work of separation 0.50 J/m², with a bare ionisation energy of 5.19 eV for MgAs₄ and Sn–As nearest across (its joined cell's furthest atom, of Mg, moved 0.88 Å; less sure, for a field in a slab, states deep in a bare slab's gap and a slab that may have changed form)"], "bonding": "shortest distance across 2.70 Å (Sn–As, the film's atom first); contacts within 1.17 times their covalent radii and 0.7 Å of both atoms' shortest: Sn–As 5.0 per nm² at 2.70–3.00 Å, Sn–Mg 4.4 per nm² at 2.85–3.26 Å", "structure": {"cell_A": [[-10.801, 0.0, 0.0], [-5.401, -16.741, 0.0], [0.0, 0.0, 50.4]], "symbols": "Mg As As Mg As As As As As As As As As As As As Mg As As Mg Mg As As Mg As As As As As As As As As As As As Mg As As Mg Mg As As Mg As As As As As As As As As As As As Mg As As Mg Mg As As Mg As As As As As As As As As As As As Mg As As Mg Mg As As Mg As As As As As As As As As As As As Mg As As Mg Mg As As Mg As As As As As As As As As As As As Mg As As Mg Mg As As Mg As As As As As As As As As As As As Mg As As Mg Mg As As Mg As As As As As As As As As As As As Mg As As Mg Mg As As Mg As As As As As As As As As As As As Mg As As Mg Mg As As Mg As As As As As As As As As As As As Mg As As Mg Sn Sn Sn Sn Sn Sn Sn Sn Sn Sn Sn Sn Sn Sn Sn Sn Sn Sn Sn Sn Sn Sn Sn Sn Sn Sn Sn Sn Sn Sn Sn Sn Sn Sn Sn Sn Sn Sn Sn Sn Sn Sn Sn Sn Sn Sn Sn Sn Sn Sn Sn Sn Sn Sn Sn Sn Sn Sn Sn Sn Sn Sn Sn Sn Sn Sn Sn Sn Sn Sn Sn Sn Sn Sn Sn Sn Sn Sn Sn Sn", "substrate_atoms": 200, "positions_from_the_learned_potential_A": [[-9.82, -16.01, 7.48], [-10.98, -13.76, 7.2], [-10.45, -7.28, 8.4], [-9.28, -12.02, 8.21], [-5.9, -1.41, 7.98], [-7.64, -9.84, 7.93], [-7.53, -16.53, 8.75], [-5.54, -5.08, 8.88], [-8.93, -3.77, 9.32], [-8.37, -8.08, 9.44], [-5.91, -10.64, 9.44], [-6.2, -14.55, 9.42], [-8.18, -13.35, 10.15], [-10.36, -1.94, 10.17], [-10.31, -8.85, 10.75], [-8.58, -0.43, 10.85], [-6.49, -6.61, 11.07], [-7.18, -11.53, 11.34], [-7.98, -4.43, 11.45], [-9.76, -14.85, 11.64], [-6.99, -2.03, 12.32], [-10.68, -12.42, 12.5], [-9.86, -5.28, 12.73], [-9.17, -10.19, 12.9], [-5.94, -16.38, 13.15], [-7.56, -8.01, 13.16], [-7.74, -14.87, 13.77], [-5.52, -3.53, 14.04], [-9.05, -2.07, 14.49], [-8.46, -6.24, 14.53], [-5.76, -8.84, 14.57], [-6.35, -13.01, 14.61], [-8.22, -11.55, 15.06], [-10.44, -0.2, 15.33], [-10.26, -7.06, 15.94], [-8.64, -15.43, 15.94], [-6.47, -4.88, 16.2], [-7.15, -9.8, 16.37], [-7.98, -2.65, 16.6], [-9.73, -13.07, 16.74], [-7.03, -0.26, 17.48], [-10.68, -10.68, 17.62], [-9.86, -3.53, 17.85], [-9.17, -8.45, 18.01], [-5.94, -14.64, 18.27], [-7.56, -6.27, 18.27], [-7.74, -13.13, 18.88], [-5.52, -1.78, 19.15], [-9.05, -0.32, 19.6], [-8.46, -4.5, 19.65], [-5.76, -7.09, 19.68], [-6.35, -11.26, 19.72], [-8.22, -9.81, 20.17], [-10.44, -15.2, 20.44], [-10.26, -5.32, 21.06], [-8.64, -13.69, 21.06], [-6.47, -3.14, 21.31], [-7.15, -8.06, 21.48], [-7.98, -0.91, 21.71], [-9.73, -11.33, 21.85], [-7.03, -15.26, 22.59], [-10.68, -8.94, 22.73], [-9.86, -1.79, 22.96], [-9.17, -6.71, 23.13], [-5.94, -12.9, 23.38], [-7.56, -4.53, 23.38], [-7.74, -11.38, 23.99], [-5.52, -0.04, 24.26], [-9.05, -15.32, 24.72], [-8.46, -2.75, 24.76], [-5.76, -5.35, 24.79], [-6.35, -9.52, 24.83], [-8.22, -8.06, 25.28], [-10.44, -13.46, 25.55], [-10.26, -3.58, 26.17], [-8.64, -11.95, 26.17], [-6.47, -1.4, 26.42], [-7.15, -6.31, 26.59], [-7.95, -15.94, 26.78], [-9.76, -9.55, 26.91], [-7.06, -13.53, 27.64], [-10.69, -7.16, 27.87], [-9.83, -0.09, 28.0], [-9.2, -4.93, 28.26], [-5.97, -11.14, 28.37], [-7.49, -2.85, 28.54], [-7.74, -9.57, 28.95], [-5.52, -15.06, 29.21], [-9.04, -13.63, 29.76], [-8.47, -1.06, 29.83], [-5.69, -3.65, 30.0], [-6.32, -7.83, 29.96], [-8.19, -6.32, 30.44], [-10.39, -11.68, 30.49], [-10.2, -1.78, 31.4], [-8.61, -10.16, 31.13], [-6.52, -16.43, 31.23], [-6.97, -4.78, 31.87], [-7.89, -14.26, 31.81], [-6.97, -11.86, 32.23], [-15.22, -16.01, 7.48], [-5.58, -13.76, 7.2], [-5.05, -7.28, 8.4], [-3.88, -12.02, 8.21], [-0.5, -1.41, 7.98], [-13.04, -9.84, 7.93], [-12.94, -16.53, 8.75], [-10.94, -5.08, 8.88], [-3.53, -3.77, 9.32], [-2.97, -8.08, 9.44], [-11.31, -10.64, 9.44], [-11.6, -14.55, 9.42], [-13.58, -13.35, 10.15], [-4.96, -1.94, 10.17], [-4.91, -8.85, 10.75], [-3.18, -0.43, 10.85], [-11.89, -6.61, 11.07], [-12.58, -11.53, 11.34], [-2.58, -4.43, 11.45], [-15.16, -14.85, 11.64], [-1.59, -2.03, 12.32], [-5.28, -12.42, 12.5], [-4.45, -5.28, 12.73], [-3.77, -10.19, 12.9], [-11.34, -16.38, 13.15], [-12.96, -8.01, 13.16], [-13.14, -14.87, 13.77], [-10.92, -3.53, 14.04], [-3.65, -2.07, 14.49], [-3.06, -6.24, 14.53], [-11.16, -8.84, 14.57], [-11.75, -13.01, 14.61], [-13.62, -11.55, 15.06], [-5.04, -0.2, 15.33], [-4.86, -7.06, 15.94], [-14.04, -15.43, 15.94], [-11.87, -4.88, 16.2], [-12.56, -9.8, 16.37], [-2.58, -2.65, 16.6], [-4.33, -13.07, 16.74], [-1.63, -0.26, 17.48], [-5.28, -10.68, 17.62], [-4.45, -3.53, 17.85], [-3.77, -8.45, 18.01], [-11.34, -14.64, 18.27], [-2.16, -6.27, 18.27], [-13.14, -13.13, 18.88], [-10.92, -1.78, 19.15], [-3.65, -0.32, 19.6], [-3.06, -4.5, 19.65], [-11.16, -7.09, 19.68], [-11.75, -11.26, 19.72], [-13.62, -9.81, 20.17], [-5.04, -15.2, 20.44], [-4.86, -5.32, 21.06], [-14.04, -13.69, 21.06], [-1.07, -3.14, 21.31], [-12.56, -8.06, 21.48], [-2.58, -0.91, 21.71], [-4.33, -11.33, 21.85], [-12.44, -15.26, 22.59], [-5.28, -8.94, 22.73], [-4.45, -1.79, 22.96], [-3.77, -6.71, 23.13], [-11.34, -12.9, 23.38], [-2.16, -4.53, 23.38], [-13.14, -11.38, 23.99], [-0.12, -0.04, 24.26], [-14.45, -15.32, 24.72], [-3.06, -2.75, 24.76], [-11.16, -5.35, 24.79], [-11.75, -9.52, 24.83], [-2.82, -8.06, 25.28], [-5.04, -13.46, 25.55], [-4.86, -3.58, 26.17], [-14.04, -11.95, 26.17], [-1.07, -1.4, 26.42], [-12.56, -6.31, 26.59], [-13.36, -15.93, 26.78], [-4.34, -9.55, 26.92], [-12.45, -13.52, 27.64], [-5.28, -7.16, 27.86], [-4.4, -0.11, 28.02], [-3.79, -4.92, 28.28], [-11.38, -11.13, 28.36], [-2.05, -2.84, 28.59], [-13.14, -9.56, 28.99], [-10.91, -15.06, 29.22], [-14.45, -13.63, 29.73], [-3.07, -1.07, 29.89], [-11.06, -3.66, 30.04], [-11.7, -7.84, 29.98], [-2.79, -6.35, 30.48], [-4.99, -11.69, 30.5], [-4.85, -1.85, 31.4], [-14.02, -10.17, 31.17], [-11.91, -16.49, 31.19], [-1.69, -4.66, 31.84], [-13.31, -14.34, 31.74], [-12.41, -11.96, 32.16], [-6.12, -9.65, 43.2], [-13.99, -11.11, 43.2], [-14.25, -11.35, 40.23], [-5.86, -9.42, 40.24], [-6.16, -9.55, 37.13], [-13.91, -11.03, 37.31], [-14.32, -11.21, 34.46], [-6.05, -9.61, 34.15], [-8.82, -11.32, 43.2], [-5.89, -12.78, 43.2], [-6.15, -13.02, 40.23], [-8.56, -11.09, 40.24], [-8.82, -11.44, 37.35], [-5.77, -12.63, 37.37], [-6.24, -13.18, 34.62], [-8.86, -10.81, 34.51], [-3.42, -1.28, 43.2], [-11.29, -2.73, 43.2], [-11.55, -2.98, 40.23], [-3.16, -1.05, 40.24], [-3.43, -1.29, 37.26], [-11.24, -2.7, 37.31], [-11.61, -2.97, 34.41], [-3.21, -1.09, 34.3], [-11.52, -13.0, 43.2], [-8.59, -14.45, 43.2], [-8.85, -14.7, 40.23], [-11.26, -12.76, 40.24], [-11.59, -13.01, 37.32], [-8.55, -14.49, 37.31], [-8.98, -14.81, 34.2], [-11.13, -12.84, 34.51], [-6.12, -2.95, 43.2], [-3.19, -4.41, 43.2], [-3.45, -4.65, 40.23], [-5.86, -2.72, 40.24], [-6.15, -2.94, 37.25], [-3.17, -4.37, 37.29], [-3.51, -4.72, 34.37], [-5.79, -2.72, 34.23], [-14.22, -14.67, 43.2], [-11.29, -16.13, 43.2], [-11.55, -16.37, 40.23], [-13.96, -14.44, 40.24], [-14.23, -14.73, 37.35], [-11.27, -16.11, 37.22], [-11.7, -16.34, 34.29], [-14.18, -14.26, 34.28], [-8.82, -4.63, 43.2], [-5.89, -6.08, 43.2], [-6.15, -6.33, 40.23], [-8.56, -4.39, 40.24], [-8.83, -4.69, 37.27], [-5.87, -6.06, 37.15], [-6.06, -6.53, 33.94], [-8.67, -4.5, 34.3], [-6.12, -16.34, 43.2], [-8.59, -1.06, 43.2], [-8.85, -1.3, 40.23], [-5.86, -16.11, 40.24], [-6.13, -16.35, 37.19], [-8.57, -1.09, 37.22], [-8.87, -1.49, 34.06], [-5.84, -16.24, 34.25], [-11.52, -6.3, 43.2], [-8.59, -7.76, 43.2], [-8.85, -8.0, 40.23], [-11.26, -6.07, 40.24], [-11.56, -6.25, 37.2], [-8.6, -7.76, 37.3], [-8.88, -7.8, 32.73], [-11.3, -6.14, 33.87], [-3.42, -7.97, 43.2], [-11.29, -9.43, 43.2], [-11.55, -9.68, 40.23], [-3.16, -7.74, 40.24], [-3.42, -7.97, 37.3], [-11.23, -9.36, 37.07], [-11.62, -9.47, 34.1], [-3.35, -7.77, 32.82]], "relaxed_positions_A": [[-9.82, -16.01, 7.48], [-10.98, -13.76, 7.2], [-10.45, -7.28, 8.4], [-9.28, -12.02, 8.21], [-5.9, -1.41, 7.98], [-7.64, -9.84, 7.93], [-7.53, -16.53, 8.75], [-5.54, -5.08, 8.88], [-8.93, -3.77, 9.32], [-8.37, -8.08, 9.44], [-5.91, -10.64, 9.44], [-6.2, -14.55, 9.42], [-8.18, -13.35, 10.15], [-10.36, -1.94, 10.17], [-10.31, -8.85, 10.75], [-8.58, -0.43, 10.85], [-6.49, -6.61, 11.07], [-7.18, -11.53, 11.34], [-7.98, -4.43, 11.45], [-9.76, -14.85, 11.64], [-6.99, -2.03, 12.32], [-10.68, -12.42, 12.5], [-9.86, -5.28, 12.73], [-9.17, -10.19, 12.9], [-5.94, -16.38, 13.15], [-7.56, -8.01, 13.16], [-7.74, -14.87, 13.77], [-5.52, -3.53, 14.04], [-9.05, -2.07, 14.49], [-8.46, -6.24, 14.53], [-5.76, -8.84, 14.57], [-6.35, -13.01, 14.61], [-8.22, -11.55, 15.06], [-10.44, -0.2, 15.33], [-10.26, -7.06, 15.94], [-8.64, -15.43, 15.94], [-6.47, -4.88, 16.2], [-7.15, -9.8, 16.37], [-7.98, -2.65, 16.6], [-9.73, -13.07, 16.74], [-7.03, -0.26, 17.48], [-10.68, -10.68, 17.62], [-9.86, -3.53, 17.85], [-9.17, -8.45, 18.01], [-5.94, -14.64, 18.27], [-7.56, -6.27, 18.27], [-7.74, -13.13, 18.88], [-5.52, -1.78, 19.15], [-9.05, -0.32, 19.6], [-8.46, -4.5, 19.65], [-5.76, -7.09, 19.68], [-6.35, -11.26, 19.72], [-8.22, -9.81, 20.17], [-10.44, -15.2, 20.44], [-10.26, -5.32, 21.06], [-8.64, -13.69, 21.06], [-6.47, -3.14, 21.31], [-7.15, -8.06, 21.48], [-7.98, -0.91, 21.71], [-9.73, -11.33, 21.85], [-7.03, -15.26, 22.59], [-10.68, -8.94, 22.73], [-9.86, -1.79, 22.96], [-9.17, -6.71, 23.13], [-5.94, -12.9, 23.38], [-7.56, -4.53, 23.38], [-7.74, -11.38, 23.99], [-5.52, -0.04, 24.26], [-9.05, -15.32, 24.72], [-8.46, -2.75, 24.76], [-5.76, -5.35, 24.79], [-6.35, -9.52, 24.83], [-8.22, -8.06, 25.28], [-10.44, -13.46, 25.55], [-10.26, -3.58, 26.17], [-8.64, -11.95, 26.17], [-6.47, -1.4, 26.42], [-7.15, -6.31, 26.59], [-7.96, -15.93, 26.79], [-9.75, -9.56, 26.93], [-7.05, -13.54, 27.64], [-10.69, -7.18, 27.88], [-9.83, -0.1, 28.02], [-9.2, -4.96, 28.29], [-5.98, -11.14, 28.39], [-7.51, -2.86, 28.55], [-7.73, -9.56, 29.01], [-5.54, -15.08, 29.24], [-9.05, -13.66, 29.77], [-8.51, -1.09, 29.86], [-5.71, -3.65, 29.99], [-6.31, -7.82, 30.0], [-8.2, -6.34, 30.54], [-10.37, -11.7, 30.51], [-10.22, -1.89, 31.4], [-8.61, -10.17, 31.18], [-6.5, -16.5, 31.25], [-6.94, -4.74, 31.9], [-7.9, -14.3, 31.81], [-6.95, -11.88, 32.23], [-15.22, -16.01, 7.48], [-5.58, -13.76, 7.2], [-5.05, -7.28, 8.4], [-3.88, -12.02, 8.21], [-0.5, -1.41, 7.98], [-13.04, -9.84, 7.93], [-12.94, -16.53, 8.75], [-10.94, -5.08, 8.88], [-3.53, -3.77, 9.32], [-2.97, -8.08, 9.44], [-11.31, -10.64, 9.44], [-11.6, -14.55, 9.42], [-13.58, -13.35, 10.15], [-4.96, -1.94, 10.17], [-4.91, -8.85, 10.75], [-3.18, -0.43, 10.85], [-11.89, -6.61, 11.07], [-12.58, -11.53, 11.34], [-2.58, -4.43, 11.45], [-15.16, -14.85, 11.64], [-1.59, -2.03, 12.32], [-5.28, -12.42, 12.5], [-4.45, -5.28, 12.73], [-3.77, -10.19, 12.9], [-11.34, -16.38, 13.15], [-12.96, -8.01, 13.16], [-13.14, -14.87, 13.77], [-10.92, -3.53, 14.04], [-3.65, -2.07, 14.49], [-3.06, -6.24, 14.53], [-11.16, -8.84, 14.57], [-11.75, -13.01, 14.61], [-13.62, -11.55, 15.06], [-5.04, -0.2, 15.33], [-4.86, -7.06, 15.94], [-14.04, -15.43, 15.94], [-11.87, -4.88, 16.2], [-12.56, -9.8, 16.37], [-2.58, -2.65, 16.6], [-4.33, -13.07, 16.74], [-1.63, -0.26, 17.48], [-5.28, -10.68, 17.62], [-4.45, -3.53, 17.85], [-3.77, -8.45, 18.01], [-11.34, -14.64, 18.27], [-2.16, -6.27, 18.27], [-13.14, -13.13, 18.88], [-10.92, -1.78, 19.15], [-3.65, -0.32, 19.6], [-3.06, -4.5, 19.65], [-11.16, -7.09, 19.68], [-11.75, -11.26, 19.72], [-13.62, -9.81, 20.17], [-5.04, -15.2, 20.44], [-4.86, -5.32, 21.06], [-14.04, -13.69, 21.06], [-1.07, -3.14, 21.31], [-12.56, -8.06, 21.48], [-2.58, -0.91, 21.71], [-4.33, -11.33, 21.85], [-12.44, -15.26, 22.59], [-5.28, -8.94, 22.73], [-4.45, -1.79, 22.96], [-3.77, -6.71, 23.13], [-11.34, -12.9, 23.38], [-2.16, -4.53, 23.38], [-13.14, -11.38, 23.99], [-0.12, -0.04, 24.26], [-14.45, -15.32, 24.72], [-3.06, -2.75, 24.76], [-11.16, -5.35, 24.79], [-11.75, -9.52, 24.83], [-2.82, -8.06, 25.28], [-5.04, -13.46, 25.55], [-4.86, -3.58, 26.17], [-14.04, -11.95, 26.17], [-1.07, -1.4, 26.42], [-12.56, -6.31, 26.59], [-13.36, -15.94, 26.79], [-4.34, -9.55, 26.94], [-12.45, -13.54, 27.64], [-5.29, -7.17, 27.88], [-4.42, -0.1, 28.03], [-3.81, -4.94, 28.29], [-11.37, -11.15, 28.39], [-2.11, -2.86, 28.55], [-13.13, -9.58, 29.02], [-10.93, -15.07, 29.25], [-14.47, -13.65, 29.74], [-3.09, -1.09, 29.89], [-11.1, -3.67, 29.99], [-11.7, -7.83, 30.0], [-2.8, -6.37, 30.53], [-4.96, -11.69, 30.51], [-4.84, -1.88, 31.4], [-14.04, -10.14, 31.19], [-11.93, -16.52, 31.22], [-1.64, -4.67, 31.83], [-13.34, -14.34, 31.76], [-12.41, -11.94, 32.15], [-6.1, -9.65, 43.26], [-13.97, -11.1, 43.25], [-14.23, -11.35, 40.29], [-5.84, -9.41, 40.29], [-6.18, -9.52, 37.14], [-13.94, -11.08, 37.37], [-14.32, -11.06, 34.52], [-6.1, -9.48, 34.14], [-8.8, -11.32, 43.26], [-5.87, -12.78, 43.25], [-6.13, -13.02, 40.29], [-8.54, -11.09, 40.29], [-8.77, -11.41, 37.41], [-5.78, -12.67, 37.42], [-6.3, -13.21, 34.68], [-8.82, -10.89, 34.59], [-3.4, -1.28, 43.26], [-11.27, -2.73, 43.25], [-11.53, -2.98, 40.29], [-3.14, -1.04, 40.29], [-3.37, -1.28, 37.31], [-11.26, -2.74, 37.36], [-11.51, -2.9, 34.47], [-3.17, -1.03, 34.39], [-11.5, -12.99, 43.26], [-8.57, -14.45, 43.25], [-8.83, -14.7, 40.29], [-11.24, -12.76, 40.29], [-11.59, -13.02, 37.38], [-8.59, -14.48, 37.32], [-9.0, -14.73, 34.23], [-11.2, -12.85, 34.57], [-6.1, -2.95, 43.26], [-3.17, -4.41, 43.25], [-3.43, -4.65, 40.29], [-5.84, -2.72, 40.29], [-6.12, -2.92, 37.3], [-3.18, -4.4, 37.32], [-3.4, -4.64, 34.36], [-5.71, -2.66, 34.33], [-14.2, -14.67, 43.26], [-11.27, -16.13, 43.25], [-11.53, -16.37, 40.29], [-13.94, -14.44, 40.29], [-14.22, -14.74, 37.34], [-11.29, -16.16, 37.24], [-11.62, -16.32, 34.3], [-14.18, -14.1, 34.32], [-8.8, -4.62, 43.26], [-5.87, -6.08, 43.25], [-6.13, -6.32, 40.29], [-8.54, -4.39, 40.29], [-8.76, -4.66, 37.29], [-5.83, -6.09, 37.1], [-5.95, -6.43, 33.99], [-8.69, -4.46, 34.31], [-6.1, -16.34, 43.26], [-8.57, -1.06, 43.25], [-8.83, -1.3, 40.29], [-5.84, -16.11, 40.29], [-6.13, -16.3, 37.21], [-8.56, -1.12, 37.27], [-8.78, -1.43, 34.29], [-5.79, -16.24, 34.26], [-11.5, -6.3, 43.26], [-8.57, -7.75, 43.25], [-8.83, -8.0, 40.29], [-11.24, -6.07, 40.29], [-11.55, -6.26, 37.14], [-8.61, -7.73, 37.35], [-8.83, -7.82, 32.85], [-11.26, -6.12, 33.95], [-3.4, -7.97, 43.26], [-11.27, -9.43, 43.25], [-11.53, -9.67, 40.29], [-3.14, -7.74, 40.29], [-3.38, -8.0, 37.35], [-11.23, -9.38, 37.11], [-11.57, -9.49, 34.13], [-3.28, -7.7, 32.95]], "largest_force_eV_per_A": 0.033}, "notes_on_the_results": {"warnings": ["The joined cell has rearranged, moving an atom of Sn in Sn by 1.5 Å, and another search could end elsewhere.", "In the joined cell, through much of the slab of Sn, some distances between neighbours have changed by about 0.3 Å beyond any strain, so it may no longer have the structure that is named."]}, "run_times": ["structure search with the learned potential PET-MAD and D3 (280 atoms): 905 s on 16 vCPUs (AMD EPYC).", "r²SCAN+rVV10 potentials and edges of a bulk crystal in our DFT code (20 atoms): 9 s on 16 vCPUs (AMD EPYC).", "HSE06 band edges of a bulk crystal in our DFT code (20 atoms): 27 s on 16 vCPUs (AMD EPYC).", "r²SCAN+rVV10 relaxation of a slab in our DFT code, 5 runs (80 to 280 atoms): 265 to 1,921 s each on 16 vCPUs (AMD EPYC, Intel Xeon).", "r²SCAN+rVV10 single point of a slab in our DFT code, 3 runs (280 atoms): 314 to 456 s each on 60 vCPUs (AMD EPYC, Intel Xeon).", "r²SCAN+rVV10 single point of a slab in our DFT code, 4 runs (80 to 200 atoms): 132 to 591 s each on 16 vCPUs (AMD EPYC, Intel Xeon).", "r²SCAN+rVV10 relaxation of a slab in our DFT code, 2 runs (280 atoms): 746 to 988 s each on 60 vCPUs (AMD EPYC, Intel Xeon).", "r²SCAN+rVV10 relaxation of a slab in our DFT code, with no result as it stopped with an error, 4 runs: 659 to 2,286 s each on 16 vCPUs (Intel Xeon)."]}